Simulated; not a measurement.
{"formula": "Rb2In2As2O7", "space_group": "P-3m1", "property": "band gap", "method": {"name": "HSE06, without phonons or spin–orbit coupling, but for the values that name the coupling", "program": "dft", "known_error": "In our tests on crystals other than halides to which it gave 4 to 6 eV, HSE06 missed 14 measured band gaps by 0.4 eV on average, nearly always too narrow, and 28 edges of absorption by as much, either way."}, "notes": ["Coordinates of k are in the reciprocal axes of the conventional cell."], "structure": {"cell": {"a": 5.868, "c": 9.314}, "sites": [["Rb", "2d", "1/3", "2/3", 0.4107], ["In", "2c", 0, 0, 0.2103], ["As", "2d", "1/3", "2/3", 0.7925], ["O", "1a", 0, 0, 0], ["O", "6i", 0.1835, 0.8165, 0.6936]], "relaxed_in": "r²SCAN", "starting_structure": "a guess, made by putting other elements into a structure that a learned potential had relaxed, and scaling its cell"}, "values": {"band_gap_eV": 4.31, "gap_type": "direct", "valence_top_at": "Γ", "conduction_bottom_at": "Γ", "least_direct_gap_eV": 4.31, "band_gap_with_spin_orbit_eV": 4.31}, "ground_state": {"method": "r²SCAN", "program": "dft", "energy_above_hull_meV_per_atom": 91, "band_gap_eV": 3.43, "magnetic_order": "none"}, "notes_on_the_results": {"notes": ["The valence bands are as high at a point near k = (0.17, 0.17, 0), to within 0.01 eV.", "Spin–orbit coupling doesn't change the gap in r²SCAN on this structure, and so is taken not to change HSE06's."]}, "run_times": {"this_property": ["HSE06 single point with band energies (13 atoms, 36 k-points, bands at 3 k-points): 31 s on 16 vCPUs (Intel Xeon).", "r²SCAN+SOC single point with band energies (13 atoms, 36 k-points, with a search for the band edges over many further k-points): 6 s on 16 vCPUs (AMD EPYC).", "Together these used 9.9 vCPU-minutes.", "Of these, the runs added for a study of the band edges with spin–orbit coupling (methods run: r²SCAN+SOC) used 96 vCPU-seconds.", "A calculation may also rest on runs that weren't added for it."]}}